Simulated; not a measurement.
{"property": "local vibrational modes of a defect", "host": "monoclinic HfO₂", "formula": "HfO2", "defect": "C on a site of O paired with La on a site of Hf", "symbol": "C_O–La_Hf", "charge": "-1", "space_group_of_the_host": "P2_1/c", "series": ["Local modes of C on a site of O paired with another defect, in monoclinic HfO₂", "Local modes of C_O–La_Hf in monoclinic HfO₂, by charge", "Local modes of C_O–La_Hf(-1) across hosts"], "method": "Every value is calculated by DFT, and not measured, in the plane-wave PAW program VASP 6.6.1, and is in the meta-GGA r²SCAN unless it's under another method's name. The cell has 96 sites, on the lattice of r²SCAN in our DFT code, with one mean-value k-point, a cutoff of 500 eV and the PAW files C_GW_new, Hf_sv_GW, La_GW and O_GW_new. Its charge has a uniform background, and its forces no correction for that. Each run began with a rough one in PBEsol, from neutral atoms, whose mismatch in charge can set off a BRMIX warning there. The form and spin that it starts from were the lowest at this charge in HSE06, in a search of many sites, shapes and spins in our DFT code, on an earlier build, in which this charge is stable for some Fermi levels. That leaves out states whose carrier spreads into the host's bands. Such a search misses a lower form in about 4% of cases. r²SCAN relaxed that start, and moved the light atom (C#1) by ±0.02 Å along three axes. The other force constants began as the perfect supercell's in r²SCAN, with guessed springs for new bonds. Those that a local mode needs were then calculated, by further moves along it, until at least 95% of it lay along calculated moves. That analysis is by our own code. To compare methods, the screened hybrid HSE06 and the GGAs PBEsol and RPBE were each set to relax the defect in that cell, and to move it there along the highest of those modes, up to three (only the highest of a degenerate set), allowing for a small change in their shape. All keep that one lattice. Each method's own would change its values. There is no dispersion term, spin–orbit coupling, temperature or zero-point expansion of the lattice.", "lab_check": "For modes of heavier atoms, r²SCAN passed a check against 45 measured lines in semiconductors, with none in an oxide. It found no mode for one. Its harmonic values of the rest were 2.0% off on average and 9% at worst, and its changes between defects in one host were 8% off, with the right sign in 269 of the 270 that were over 3%. HSE06 was about 2% off, and PBEsol and RPBE 3 to 4% too low. Over both H and heavier atoms, 45 isotope shifts were 4.6% off. Most of the measured lines were read in abstracts, reviews and tables, and no mode in a gap of the host's bands was among them.", "known_error": "In 95 defects in oxides, nitrides and other crystals with wide gaps, a cell of about twice this size changed local modes by 0.5% on average and 2.6% at most, but for one that relaxed otherwise. A 2×2×2 k-mesh changed those of about 120 defects by 0.2% on average and 3% at most. Harder PAW files at 950 eV changed 115 defects' modes by 0.5% on average and 7% at most. Moving every atom changed three defects' by at most 0.2%. A mode near a band's edge can count as local in one cell and not in another, and one can be missed if it's weakly localised, above all in a gap, or if it lies mostly on a displaced neighbour. Under 1,000 cm⁻¹ HSE06's values, which come from its forces, are now and then rough. ", "definitions": "A local mode here lies outside the perfect crystal's phonon bands (over 1% above their top, or in a gap and 2.5% clear of them), and has at least 30% of its kinetic energy on the light atoms and their neighbours. The defect's other atoms may have modes of their own, which are given apart, and only where they were calculated and lie over 2% above the bands. The point group is that of the atoms within about 3 Å of the defect, to 0.05 Å. Modes that it makes degenerate are given as one, at their mean, since the cell's shape and its k-points can split them, and can lower the point group too. Wavenumbers are harmonic unless they're called anharmonic, and are for each element's commonest isotope. Whether a mode shows in infrared absorption or Raman scattering isn't calculated. A light atom's force constants and own wavenumbers are with every other atom held, along its three principal axes, and aren't lines of a spectrum. Its quartiles are those of the wavenumbers among which its kinetic energy along that axis is shared once all atoms move. Inside the host's bands these are rough, since they rest mostly on the perfect crystal's force constants, and are no sharp lines. A small v is a vacancy.", "structure_in_r²SCAN": {"shape": "One La lies on a 7-fold site of Hf, with 6 O at 2.27 to 2.48 Å and 1 C at 2.45 Å. One C lies 0.73 Å from a 4-fold site of O, with 1 O at 1.57 Å, 3 Hf at 2.08 to 2.32 Å and 1 La at 2.45 Å. Those two atoms are 2.45 Å apart.", "point_group": "C1", "atoms_Å": {"C#1": "0.000 0.000 0.000", "O#2": "-1.342 -0.448 -0.685", "Hf#3": "-1.029 -1.075 1.457", "Hf#4": "-0.469 1.394 -1.532", "Hf#5": "1.622 -1.376 -0.936", "La#6": "1.292 1.438 1.498"}, "largest_force_left_eV/Å": 0.006}, "electrons_in_r²SCAN": {"net_spin_μB": 0, "least_gap_within_one_spin_at_the_k_point_eV": 2.77, "energies_of_other_net_spins_above_it_unrelaxed_eV": {"2 μB": 2.51}}, "top_of_the_host's_phonon_bands_in_r²SCAN": "820 cm⁻¹, from the force constants of a perfect cell of 144 sites. Those lack the long-range field of the longest longitudinal optical waves, which may lie higher, or in a gap. Without that field a gap among the optical bands can also close, and a mode in it then isn't listed.", "local_modes": [{"r²SCAN_wavenumber_cm⁻¹": 886, "degeneracy": 1, "lies": "8% above the host's phonon bands", "motion": "C#1 moves to and fro between Hf#3 and Hf#4, lengthening one distance as it shortens the other: an asymmetric stretch.", "shares_of_its_kinetic_energy": {"C#1": 0.84}, "moves_for_a_longest_of_1": {"C#1": "0.25 0.61 -0.75"}, "changes_of_bonds_with_those_moves": {"C#1–Hf#3": 0.99, "C#1–Hf#4": -0.91, "C#1–Hf#5": -0.11}, "isotopes_in_r²SCAN": [{"change": "¹³C in place of ¹²C at C#1", "wavenumber_cm⁻¹": 857, "shift_cm⁻¹": -28.3}], "by_method_cm⁻¹": {"r²SCAN": 886, "HSE06": 887, "PBEsol": 870, "RPBE": 878}, "methods'_range_as_%_of_their_mean": 1.9}], "light_atoms_in_r²SCAN": [{"atom": "C#1", "neighbours_Å": {"O#2": 1.572, "Hf#3": 2.083, "Hf#4": 2.123, "Hf#5": 2.324, "La#6": 2.446}, "principal_axes": [{"axis": "-0.24 -0.61 0.75", "force_constant_eV/Å²": 31.7, "own_wavenumber_cm⁻¹": 848, "quartiles_cm⁻¹": [890, 890, 890]}, {"axis": "-0.85 -0.24 -0.47", "force_constant_eV/Å²": 16.1, "own_wavenumber_cm⁻¹": 604, "quartiles_cm⁻¹": [410, 660, 740]}, {"axis": "-0.47 0.75 0.46", "force_constant_eV/Å²": 12.3, "own_wavenumber_cm⁻¹": 529, "quartiles_cm⁻¹": [460, 540, 580]}]}], "bonds_by_method_Å": {"C#1–O#2": {"r²SCAN": 1.572, "HSE06": 1.551, "PBEsol": 1.552, "RPBE": 1.577}}, "host_crystal": {"primitive_cell_Å": ["5.1136 0.0000 -0.0068", "0.0000 5.1816 0.0000", "-0.8647 0.0000 5.2237"], "supercell_matrices": {"96 sites": [[0, 0, -2], [2, 0, 1], [-1, -2, 0]]}}, "run_times": ["r²SCAN relaxation, force constants and local modes, in VASP, in the small cell (96 atoms): 2,904 s on 16 vCPUs (AMD EPYC).", "another method's or cell's relaxation and displacements, in VASP, with no result as it passed its time limit: 43,204 s on 32 vCPUs (AMD EPYC).", "HSE06 relaxation and displacements, in VASP, in the small cell (96 atoms): 4,072 s on 60 vCPUs (Intel Xeon).", "PBEsol relaxation and displacements, in VASP, in the small cell (96 atoms): 747 s on 16 vCPUs (Intel Xeon).", "RPBE relaxation and displacements, in VASP, in the small cell (96 atoms): 1,051 s on 16 vCPUs (AMD EPYC).", "r²SCAN single point at another spin, in VASP, in the small cell (96 atoms): 254 s on 32 vCPUs (AMD EPYC)."]}